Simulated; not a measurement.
{"formula": "Ra2ScNbO6", "space_group": "Fm-3m", "property": "Bader charges", "method": {"name": "r²SCAN, with Bader's analysis of the density", "program": "our DFT code", "known_error": "In our tests on over 100 crystals, our DFT code's and VASP's mean charges of an element differed by 0.01 e in the median, and by about 0.3 e at most, in perchlorates, where our DFT code's match a calculation with all the electrons."}, "notes": ["A Bader charge is not an oxidation state: in a salt it's usually smaller, and in an alloy it also counts how the atoms share the space.", "Our own script averages the atoms' charges, and gives any maximum of the density on a bond between two like atoms of a non-metal or metalloid to those atoms.", "The values leave out spin–orbit coupling.", "The remaining notes are on the crystal's structure and ground state.", "Nearly all the compounds of Ra from which the hull is built are copies of like elements' compounds, so a missing competing phase is likelier than usual.", "In a wide-gap oxide of Ti, V, Nb, Ta, Mo or W, the gap in r²SCAN is typically 0 to 15% below the measured edge of absorption, by our tests."], "structure": {"cell": {"a": 8.335}, "sites": [["Ra", "8c", 0.25, 0.25, 0.25], ["Sc", "4a", 0, 0, 0], ["Nb", "4b", 0.5, 0.5, 0.5], ["O", "24e", 0.2582, 0, 0]], "relaxed_in": "r²SCAN", "starting_structure": "a guess, made by putting other elements into another crystal's structure, with its cell estimated from like compounds, by learned potentials and a fit to DFT's volumes"}, "values": {"mean_charges_e": {"Ra": 1.61, "Sc": 2.1, "Nb": 2.82, "O": -1.36}, "mean_basin_volumes_Å3": {"Ra": 24.0, "Sc": 8.5, "Nb": 8.9, "O": 13.2}}, "ground_state": {"method": "r²SCAN", "program": "our DFT code", "energy_above_hull_meV_per_atom": 0, "magnetic_order": "none"}, "run_times": {"this_property": ["Our DFT code, r²SCAN single point with Bader charges (10 atoms, 7×7×7 k-mesh): 24 s on 4 vCPUs (Intel Xeon)."]}}